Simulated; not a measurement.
{"formula": "CaS2O7", "space_group": "P-1", "property": "effective masses", "method": {"name": "r²SCAN without spin–orbit coupling or phonons, as the bare bands' conductivity masses, averaged over each edge's carriers at 300 K", "program": "The DFT code and BoltzTraP2 26.3.1", "known_error": "We have no test on bands as narrow as its holes', whose masses depend strongly on the functional, and whose real carriers often hop as small polarons, while in our tests the electrons' masses of 12 semiconductors were 8% off HSE06's."}, "notes": ["A carrier's mass is the harmonic mean over directions.", "The distance to the next band is the least at one k-point, among the states within 0.1 eV of the edge.", "A density-of-states mass gives the effective density of states at 300 K, and can lie under the conductivity mass where a band isn't parabolic.", "Values are capped at 50 mₑ. A heavier mass is only rough, and the interpolation's noise can make it far too light.", "Coordinates of k are in the reciprocal axes of the conventional cell.", "The remaining notes are on the crystal's structure and ground state.", "The gap in r²SCAN is typically 20 to 30% too narrow, by our tests."], "values": {"electron_mass_mₑ": 0.68, "electron_masses_by_direction_mₑ": {"at 12° from [110]": 0.54, "at 16° from the normal to the ab plane": 0.75, "at 21° from a": 0.8}, "electron_density_of_states_mass_mₑ": 0.68, "effective_density_of_conduction_states_at_300_K_per_cm3": 1.4e+19, "conduction_bottom_at": "Γ", "distance_to_the_next_conduction_band_eV": 0.82, "hole_mass_mₑ": 27, "hole_masses_by_direction_mₑ": {"at 17° from a": 16, "at 3° from [11−1]": 23, "at 18° from [111]": "over 50"}, "hole_density_of_states_mass_mₑ": 17, "effective_density_of_valence_states_at_300_K_per_cm3": 1.7e+21, "valence_top_at": "zone-boundary point k = (0, 0.5, 0)", "distance_to_the_next_valence_band_eV": 0.01}, "structure": {"cell": {"a": 5.326, "b": 7.435, "c": 9.003, "alpha": 92.86, "beta": 96.16, "gamma": 107.71}, "sites": [["Ca", "1a", 0, 0, 0], ["Ca", "1h", 0.5, 0.5, 0.5], ["S", "2i", 0.0013, 0.3589, 0.7358], ["S", "2i", 0.3476, 0.7396, 0.8136], ["O", "2i", 0.0806, 0.7938, 0.1697], ["O", "2i", 0.1459, 0.8323, 0.8194], ["O", "2i", 0.1517, 0.3217, 0.6198], ["O", "2i", 0.2071, 0.5634, 0.3162], ["O", "2i", 0.2116, 0.5225, 0.8563], ["O", "2i", 0.4251, 0.7237, 0.6654], ["O", "2i", 0.4338, 0.194, 0.0669]], "relaxed_in": "r²SCAN", "starting_structure": "a guess, made by putting other elements into another crystal's structure, and relaxing or resizing it with learned potentials"}, "ground_state": {"method": "r²SCAN", "program": "dft", "energy_above_hull_meV_per_atom": 0, "magnetic_order": "none"}, "notes_on_the_results": {"notes": ["Holes, whose edge lies at the zone-boundary point k = (0, 0.5, 0): 16.2 mₑ at 17° from a, 23.0 at 3° from [11−1] and 180 at 18° from [111], with a harmonic mean of 27.1. Their density-of-states mass, with all bands and valleys, is 16.9 mₑ. At the edge's own wavevector, the next band lies 0.12 eV lower. Among the states within 0.1 eV of the edge, that vertical distance falls to about 0.01 eV."]}, "run_times": {"this_property": ["r²SCAN single point with band energies, 5 runs (20 atoms, 30 k-points): from 15 s (bands at 91 k-points) to 23 s (bands at 204 k-points) on 16 vCPUs (AMD EPYC), summing to 89 s.", "r²SCAN single point with band energies (20 atoms, 30 k-points, bands at 1 k-point): 14 s on 4 vCPUs (AMD EPYC).", "BoltzTraP2, band interpolation and Boltzmann transport (20 atoms, 7 bands, 522 irreducible k-points): 8 s on 4 vCPUs (AMD EPYC).", "Together these used 25 vCPU-minutes."]}}